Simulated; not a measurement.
{"property": "ideal tensile strength", "host": "CdS", "host_structure": "zinc-blende", "load": "tension along [1 1 0]", "series": ["Ideal strengths of zinc-blende CdS", "The ideal strength of zinc-blende crystals in tension along [1 1 0]"], "definition": "The crystal is stretched along [1 1 0], which is z, with its atoms and the other five stresses relaxed. The x axis is along [0 0 1]. The ideal strength is the first peak of the true stress against the engineering strain, along a path that keeps the cell's periodicity and the symmetry that the load leaves. It is an upper bound for a crystal with no defects, and real ones usually fail far below it.", "method": "r²SCAN, PBEsol and RPBE each relaxed the crystal and followed its own path, in VASP 6.6.1 (a patched build), in a cell of 2 atoms with 5,832 k-points and Gaussian smearing of 0.1 eV. All values are from plane waves to 600 eV and the PAW datasets Cd_GW and S_h. Stresses were corrected for the basis's Pulay stress. An optimiser of ours relaxed whatever the load's symmetry leaves free, until what was left should change the stress by about 1% or 0.02 GPa, though a point, even the peak, can be some 6% high where the crystal is about to give way. The highest point was then nudged, within that symmetry, and relaxed again more tightly. A fall of under 2% or 0.03 GPa isn't counted as a peak. The peak is the highest calculated point, so its strain can be off by half a step, and its stress can be about 2% low. HSE06 is a single point at r²SCAN's peak, on 125 k-points. Its stress is the slope of its energy along that path, with r²SCAN's change to the finer mesh added, so it only estimates its own peak. The runs had no spin. r²SCAN's path was tested near its highest stress, and further back if it was unstable there. The test took the phonons by finite displacements (Phonopy), at the 16 wavevectors of a supercell of 32 atoms with 64 k-points, and long waves in every direction from the elastic constants under that stress. It misses instabilities at other wavevectors, and any that has healed by that strain. Wavevectors are in the conventional cell's reciprocal vectors. Gaps are those on the k-mesh. There is no spin–orbit coupling, zero-point motion or temperature.", "known_errors": "On the cases calculated so far, the main method missed its check against published measurements, most of them taken from abstracts or at second hand: the limit in tension should be at least the strength of the best whiskers, nanowires and sheets, and was 2.4 times that at the median of 31 axes. But it was over 10% below in 5, mostly fcc metals along [1 1 0], whose measurements are themselves doubtful. Over all, the order was right in 84% of the pairs whose measurements differ by over 30%. In a sample of cases, a finer k-mesh with less smearing moved most peaks by under 1%, but several metals' by up to 7%. Where a curve pauses, the mesh can also decide whether that pause counts as the first peak, and so change the value severalfold. Single points in a second code, our DFT code, on the same structures gave most peak stresses within 2%, and all over 1 GPa within 6%. Where PBEsol's peak was estimated in the same way as HSE06's, as a test, it missed that functional's own by 1% at the median, but by over 10% in a few cases.", "peak_stress_GPa": {"r2SCAN": 5.48, "PBEsol": 5.97, "RPBE": 6.5, "HSE06": 6.9}, "agreement": "The methods span 1.42 GPa, or 23% of their mean size.", "strain_at_the_peak_percent": {"r2SCAN": 17.5, "PBEsol": 17.5, "RPBE": 27.5}, "how_the_path_ends": {"r2SCAN, PBEsol and RPBE": "The stress passes through a smooth peak."}, "earlier_instability": "In r²SCAN no tested phonon or long wave is clearly unstable at a strain of 15.0%, where the stress is 97% of its highest.", "peak_stress_over_modulus_under_this_load_r2SCAN": 0.112, "unstrained_crystal": {"space_group": "F-43m (216)", "conventional_cell_to_which_the_indices_refer": {"r2SCAN": {"a_ang": 5.875}, "PBEsol": {"a_ang": 5.825}, "RPBE": {"a_ang": 6.008}}, "modulus_under_this_load_from_the_elastic_constants_r2SCAN_GPa": 49, "the_same_from_a_parabola_through_the_path's_first_three_points_r2SCAN_GPa": 48, "structure_r2SCAN": {"cell_ang": [[2.938, -2.077, 2.077], [2.938, 2.077, 2.077], [0.0, 0.0, 4.155]], "atoms_ang": ["Cd 0.000 0.000 0.000", "S 1.469 0.000 2.077"]}}, "path_r2SCAN": {"columns": ["strain_percent", "stress_GPa", "energy_meV_per_atom", "volume_change_percent", "strain_along_x_percent", "strain_along_y_percent", "the_Cd–S_bond_that_stretches_most_ang", "gap_eV"], "rows": ["0.0 | 0.01 | 0.0 | 0.0 | 0.0 | 0.0 | 2.544 | 1.54", "1.0 | 0.49 | 0.4 | 0.2 | -0.8 | 0.1 | 2.548 | 1.5", "2.5 | 1.21 | 2.4 | 0.6 | -2.0 | 0.2 | 2.553 | 1.46", "5.0 | 2.29 | 9.1 | 1.0 | -4.3 | 0.4 | 2.564 | 1.38", "7.5 | 3.27 | 19.6 | 1.1 | -6.7 | 0.8 | 2.577 | 1.32", "10.0 | 4.12 | 33.1 | 1.0 | -9.4 | 1.3 | 2.592 | 1.27", "12.5 | 4.8 | 49.0 | 0.5 | -12.2 | 1.8 | 2.609 | 1.25", "15.0 | 5.3 | 66.5 | -0.4 | -15.3 | 2.3 | 2.626 | 1.23", "17.5 | 5.48 | 84.5 | -1.9 | -18.5 | 2.5 | 2.639 | 1.23", "20.0 | 5.42 | 102.1 | -3.9 | -21.8 | 2.5 | 2.652 | 1.24", "22.5 | 4.61 | 117.7 | -7.2 | -25.5 | 1.6 | 2.656 | 1.28"]}, "tests_of_stability_r2SCAN": {"columns": ["strain_percent", "lowest_phonon", "stiffness_of_the_softest_long_wave_GPa"], "rows": ["15.0 | 1.19 THz at q = (0, 0.5, -0.5) | 2.9"]}, "path_PBEsol_strain_percent_and_stress_GPa": "0.0 0.0; 1.0 0.51; 2.5 1.25; 5.0 2.41; 7.5 3.47; 10.0 4.42; 12.5 5.2; 15.0 5.78; 17.5 5.97; 20.0 5.89; 22.5 4.81", "path_RPBE_strain_percent_and_stress_GPa": "0.0 0.0; 1.0 0.48; 2.5 1.18; 5.0 2.28; 7.5 3.26; 10.0 4.12; 12.5 4.84; 15.0 5.42; 17.5 5.86; 20.0 6.18; 22.5 6.38; 25.0 6.49; 26.4 6.47; 27.5 6.5; 28.7 6.39; 30.0 6.18", "at_the_highest_stress_r2SCAN": {"space_group": "Imm2 (44)", "stresses_xx_yy_zz_yz_xz_xy_GPa_tension_positive": [0.0, -0.01, 5.48, 0.0, 0.0, 0.0], "bonds_in_the_cell_with_their_lengths_unstrained_and_here_ang": ["2 Cd–S: 2.54 to 2.64", "2 Cd–S: 2.54 to 2.54"], "structure": {"cell_ang": [[2.394, -2.129, 2.441], [2.394, 2.129, 2.441], [0.0, 0.0, 4.882]], "atoms_ang": ["Cd 0.096 0.000 0.000", "S 1.101 0.000 2.441"]}}, "gaps_there_on_HSE06's_mesh_eV": {"HSE06": 1.74, "r2SCAN": 1.23}, "run_times": ["r²SCAN relaxation of the crystal, in VASP (2 atoms): 193 s on 16 vCPUs (AMD EPYC).", "r²SCAN relaxations along the path, in VASP, 2 runs (2 atoms): 735 to 1,254 s each on 16 vCPUs (AMD EPYC).", "HSE06 single point at the peak, in VASP (2 atoms): 178 s on 32 vCPUs (AMD EPYC).", "r²SCAN single point at the peak, in VASP (2 atoms): 20 s on 16 vCPUs (Intel Xeon).", "r²SCAN phonons and stiffness of the unstrained crystal, in VASP (32 atoms): 1,858 s on 32 vCPUs (AMD EPYC).", "r²SCAN phonons and stiffness of the strained crystal, in VASP (32 atoms): 3,166 s on 32 vCPUs (AMD EPYC).", "PBEsol relaxation of the crystal, in VASP (2 atoms): 32 s on 16 vCPUs (AMD EPYC).", "PBEsol relaxations along the path, in VASP (2 atoms): 711 s on 16 vCPUs (AMD EPYC).", "RPBE relaxation of the crystal, in VASP (2 atoms): 59 s on 16 vCPUs (AMD EPYC).", "RPBE relaxations along the path, in VASP (2 atoms): 1,156 s on 16 vCPUs (AMD EPYC)."]}